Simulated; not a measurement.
{"material": "P4₂/mnm TiO₂(110) on I4/mcm TlInTe₂(211)", "family": "junctions of semiconductors and insulators", "design": {"substrate": "TlInTe2", "film": "TiO2", "fit": 1}, "method": "One abrupt interface between two stoichiometric slabs in vacuum, at 0 K, with the film strained to the substrate. Indices are on the axes of each space group's standard setting. Each crystal was relaxed beforehand in r²SCAN+rVV10 in VASP. The learned potential PET-MAD ranked its faces and endings, and with D3 chose the arrangement, and but for magnetic metals and some other magnets set the film's thinning and inner displacements and each slab's far face, which DFT holds as they are. r²SCAN+rVV10 in our DFT code (PAW, 480 eV, dipole correction) relaxed up to 6 Å on each side of the interface, and the same atoms of each slab alone, for up to three pairs of endings. The values are those of the pair with the highest work of separation less the cost of its two cuts, which is the potential's less what the bare slabs gain in DFT. Band edges are those of the unstrained bulk crystals in HSE06, plus any spin–orbit shift from r²SCAN in VASP, lined up by the atoms' potentials in each slab's middle, and followed to the interface along any field there.", "check_against_measurements": {"summary": "The valence offsets were compared with published measurements on 103 pairs, whatever face was measured, and the conduction offsets on 40, many of them derived from measured gaps. They were 0.91 and 0.93 eV off (root mean square). Half of the valence offsets were within 0.38 eV, but 19 missed by over 1 eV, and the worst by 3.9 eV. Sorted afterwards, those with a face that is said to be made neutral by a partly filled plane, or with a warning of a field, did no better than predicting no change, and those with a gap of over 6 eV were about 1.2 eV off. The work and the dipole are unchecked. About a fifth of the library was added after this comparison: most of its magnets, ordered alloys and semimetals, every crystal of over 24 atoms, and those with Pr, Nd or a noble gas.", "properties": {"valence offset": {"bar": "missed, with a mean error in a change of 0.92 eV, against a bar of 0.35 and 1.76 for predicting no change", "least_change_taken_as_resolved": "0.95 eV"}, "conduction offset": {"bar": "missed, with a mean error in a change of 0.70 eV, against a bar of 0.35 and 1.42 for predicting no change", "least_change_taken_as_resolved": "0.95 eV"}}}, "warnings": ["Spin–orbit coupling may close or invert TlInTe₂'s gap, which these edges don't allow for, so they may be out by a few tenths of an eV.", "Nothing tests how far the two crystals would react in time, or whether this interface could be grown. Other faces, endings or oxygen contents can give very different values."], "caution": "Some of these results are doubtful; see the notes after them.", "substrate": {"formula": "TlInTe2", "space_group": "I4/mcm", "lattice_lengths_A": [8.534, 8.534, 7.23], "face": "(211)", "cells_in_the_ending": 1, "outer_planes_before_relaxing": "TlInTe, Te₂ at 0.8 Å, TlInTe at 1.6 Å", "on_the_relaxed_bare_face": "each element's outermost atom lies at a depth of 0.0 Å for Tl, 0.0 Å for Te and 0.6 Å for In", "hse06_gap_eV": 0.91, "r2scan_rvv10_gap_without_spin_orbit_coupling_eV": 0.71, "spin_orbit_coupling_included": true, "bare_ionisation_energy_eV": 4.98, "bare_electron_affinity_eV": 4.07}, "film": {"formula": "TiO2", "space_group": "P4_2/mnm", "lattice_lengths_A": [4.587, 4.587, 2.957], "face": "(110)", "cells_in_the_ending": 1, "outer_planes_before_relaxing": "O, Ti₂O₂ at 1.3 Å, O at 2.5 Å", "on_the_relaxed_bare_face": "each element's outermost atom lies at a depth of 0.0 Å for O and 1.0 Å for Ti", "note": "The lattice lengths are the unstrained crystal's, and the bare levels the strained film's.", "hse06_gap_eV": 3.37, "r2scan_rvv10_gap_without_spin_orbit_coupling_eV": 2.21, "spin_orbit_coupling_included": false, "bare_ionisation_energy_eV": 8.04, "bare_electron_affinity_eV": 4.67}, "fit": "4 cells of TiO₂(110) on 1 of TlInTe₂(211), with [1-11] along [1-1-1], in 78.0 Å² and 200 atoms; the film is strained by +4.9% and −3.1% in the plane and −1.4% along its normal", "values": {"valence_offset_eV": -2.97, "conduction_offset_eV": -0.51, "work_of_separation_J_per_m2": 0.44, "shortest_distance_across_A": 2.24, "interface_dipole_eV": 0.09, "alignment": "staggered (type II), with the lower conduction edge in TiO₂ and the higher valence edge in TlInTe₂"}, "standard_errors": {"valence_offset_eV": 0.2, "conduction_offset_eV": 0.2, "interface_dipole_eV": 0.2}, "definitions": {"valence_offset_eV": "The film's valence edge less the substrate's.", "conduction_offset_eV": "The film's conduction edge less the substrate's.", "work_of_separation_J_per_m2": "The energy to part the interface into two relaxed slabs, with the film still strained.", "shortest_distance_across_A": "The shortest distance between an atom of the substrate and one of the film.", "interface_dipole_eV": "How far joining raises the film's levels against the substrate's, from where a common vacuum level puts them.", "standard_errors": "Rough allowances for tied endings, a field in a slab, charge in r²SCAN's bands or a semimetal's gap on the k-mesh. They aren't statistical, and leave out the method's own error."}, "search": ["the learned potential PET-MAD, with D3's dispersion, relaxed 32 placings, and has a work of separation of 0.63 J/m² for this one", "TlInTe₂ ends, before relaxing and in one cell of its face, in TlInTe, Te₂ at 0.8 Å, TlInTe at 1.6 Å", "TiO₂ ends, before relaxing and in one cell of its face, in O, Ti₂O₂ at 1.3 Å, O at 2.5 Å"], "other_endings": [], "bonding": "shortest distance across 2.24 Å (O–In, the film's atom first); contacts within 1.17 times their covalent radii and 0.7 Å of both atoms' shortest: O–In 1.3 per nm² at 2.24 Å, Ti–Te 1.3 per nm² at 3.10 Å", "structure": {"cell_A": [[7.035, 0.0, 0.0], [-1.461, 11.09, 0.0], [0.0, 0.0, 56.0]], "symbols": "Tl In Te Te Te Te Tl In Tl In Te Te Te Te Tl In Tl In Te Te Te Te Tl In Tl In Te Te Te Te Tl In Tl In Te Te Te Te Tl In Tl In Te Te Te Te Tl In Tl In Te Te Te Te Tl In O Ti Ti O O O O Ti Ti O O O O Ti Ti O O O O Ti Ti O O O O Ti Ti O O O O Ti Ti O O O O Ti Ti O O O O Ti Ti O O O O Ti Ti O O O O Ti Ti O O O O Ti Ti O O O O Ti Ti O O O O Ti Ti O O O O Ti Ti O O O O Ti Ti O O O O Ti Ti O O O O Ti Ti O O O O Ti Ti O O O O Ti Ti O O O O Ti Ti O O O O Ti Ti O O O O Ti Ti O O O O Ti Ti O O O O Ti Ti O O O", "substrate_atoms": 56, "positions_from_the_learned_potential_A": [[5.2, 10.31, 6.96], [5.49, 5.11, 7.62], [2.87, 4.45, 7.02], [1.49, 10.79, 7.44], [-0.21, 7.42, 7.41], [6.63, 2.62, 8.18], [2.98, 7.82, 8.48], [3.85, 2.19, 8.38], [1.36, 5.11, 10.08], [0.61, 10.7, 10.13], [4.84, 10.35, 10.37], [4.84, 5.62, 10.81], [2.99, 2.09, 11.08], [1.53, 8.45, 11.55], [6.5, 2.54, 11.79], [5.77, 8.08, 11.79], [3.18, 11.03, 13.47], [3.91, 5.48, 13.47], [1.12, 5.12, 13.71], [1.13, 0.39, 14.18], [4.84, 7.97, 14.46], [4.85, 3.24, 14.93], [1.33, 8.42, 15.16], [2.06, 2.88, 15.16], [-0.53, 5.82, 16.85], [0.2, 0.28, 16.85], [2.98, 11.0, 17.09], [2.98, 6.28, 17.56], [1.13, 2.76, 17.83], [-0.32, 9.13, 18.3], [4.64, 3.22, 18.54], [3.91, 8.77, 18.54], [2.79, 0.62, 20.23], [2.06, 6.16, 20.23], [-0.74, 5.8, 20.46], [6.3, 1.08, 20.93], [2.98, 8.65, 21.21], [2.99, 3.92, 21.68], [-0.53, 9.11, 21.91], [0.2, 3.56, 21.91], [4.64, 6.5, 23.6], [5.38, 0.96, 23.6], [2.59, 0.58, 23.79], [1.08, 6.94, 24.32], [6.34, 3.41, 24.56], [4.83, 9.79, 24.98], [2.84, 3.71, 25.41], [2.03, 9.43, 25.25], [1.29, 1.48, 28.0], [0.11, 6.91, 26.99], [4.35, 6.53, 27.07], [4.65, 1.78, 27.76], [1.17, 9.36, 27.89], [0.88, 4.94, 28.8], [4.57, 9.61, 28.43], [5.1, 4.32, 28.63], [2.5, 8.81, 49.04], [5.28, 7.36, 47.57], [3.24, 10.29, 48.03], [4.93, 9.28, 47.89], [0.01, 8.23, 47.89], [2.42, 8.67, 46.5], [5.27, 7.34, 45.8], [2.47, 8.71, 44.68], [-1.05, 8.71, 44.43], [0.62, 7.87, 44.58], [4.26, 9.53, 44.58], [5.26, 7.32, 43.3], [2.44, 8.71, 42.61], [5.26, 7.32, 41.36], [3.14, 10.1, 41.36], [4.86, 9.25, 41.36], [0.02, 8.17, 41.36], [2.44, 8.71, 40.11], [5.26, 7.32, 39.41], [2.44, 8.71, 38.16], [-1.08, 8.71, 38.16], [0.65, 7.86, 38.16], [4.24, 9.56, 38.16], [5.26, 7.32, 36.91], [2.44, 8.71, 36.21], [5.25, 7.36, 34.93], [3.11, 10.1, 35.11], [4.83, 9.26, 34.95], [0.04, 8.15, 34.96], [2.44, 8.72, 33.71], [5.25, 7.33, 33.03], [2.44, 8.74, 31.94], [-0.99, 8.9, 31.6], [0.7, 7.89, 31.62], [4.21, 9.6, 31.6], [5.32, 7.4, 30.51], [5.35, 0.49, 49.04], [-0.36, 10.13, 47.57], [6.09, 1.97, 48.03], [0.75, 0.96, 47.89], [1.4, 11.0, 47.89], [5.27, 0.35, 46.5], [-0.37, 10.11, 45.8], [5.33, 0.39, 44.68], [1.81, 0.39, 44.43], [2.01, 10.64, 44.58], [0.08, 1.21, 44.58], [-0.38, 10.1, 43.3], [5.29, 0.39, 42.61], [-0.38, 10.1, 41.36], [5.99, 1.78, 41.36], [0.68, 0.93, 41.36], [1.41, 10.94, 41.36], [5.3, 0.39, 40.11], [-0.38, 10.1, 39.41], [5.3, 0.39, 38.16], [1.78, 0.39, 38.16], [2.04, 10.64, 38.16], [0.06, 1.24, 38.16], [-0.38, 10.1, 36.91], [5.29, 0.39, 36.21], [-0.39, 10.13, 34.91], [5.98, 1.8, 35.12], [0.65, 0.95, 34.95], [1.43, 10.92, 34.96], [5.29, 0.39, 33.71], [-0.39, 10.08, 33.04], [5.29, 0.43, 31.95], [1.85, 0.56, 31.6], [2.08, 10.64, 31.61], [0.02, 1.28, 31.64], [-0.38, 10.19, 30.52], [-0.29, 3.27, 49.04], [2.5, 1.81, 47.57], [0.45, 4.75, 48.03], [2.14, 3.74, 47.89], [4.26, 2.69, 47.89], [-0.37, 3.12, 46.5], [2.48, 1.79, 45.8], [-0.31, 3.16, 44.68], [3.2, 3.16, 44.43], [4.86, 2.33, 44.58], [1.47, 3.99, 44.58], [2.48, 1.78, 43.3], [-0.35, 3.17, 42.61], [2.48, 1.78, 41.36], [0.35, 4.55, 41.36], [2.07, 3.7, 41.36], [4.27, 2.63, 41.36], [-0.34, 3.16, 40.11], [2.47, 1.78, 39.41], [-0.34, 3.16, 38.16], [3.17, 3.16, 38.16], [4.89, 2.32, 38.16], [1.45, 4.01, 38.16], [2.48, 1.78, 36.91], [-0.35, 3.17, 36.21], [2.47, 1.81, 34.91], [0.34, 4.58, 35.08], [2.04, 3.72, 34.94], [4.29, 2.61, 34.95], [-0.35, 3.16, 33.74], [2.49, 1.76, 33.03], [-0.32, 3.2, 31.99], [3.25, 3.3, 31.59], [4.93, 2.33, 31.65], [1.44, 4.02, 31.73], [2.46, 1.86, 30.52], [1.1, 6.04, 49.04], [3.89, 4.58, 47.57], [1.85, 7.52, 48.03], [3.53, 6.51, 47.89], [5.65, 5.46, 47.89], [1.03, 5.9, 46.5], [3.87, 4.56, 45.8], [1.08, 5.93, 44.68], [4.59, 5.93, 44.43], [6.26, 5.1, 44.58], [2.87, 6.76, 44.58], [3.87, 4.55, 43.3], [1.05, 5.94, 42.61], [3.87, 4.55, 41.36], [1.74, 7.32, 41.36], [3.47, 6.48, 41.36], [5.66, 5.4, 41.36], [1.05, 5.94, 40.11], [3.87, 4.55, 39.41], [1.05, 5.94, 38.16], [4.57, 5.94, 38.16], [6.29, 5.09, 38.16], [2.84, 6.78, 38.16], [3.87, 4.55, 36.91], [1.05, 5.94, 36.21], [3.86, 4.58, 34.88], [1.72, 7.32, 35.07], [3.44, 6.5, 34.94], [5.68, 5.38, 34.94], [1.06, 5.96, 33.69], [3.83, 4.51, 33.02], [1.06, 5.96, 31.88], [4.68, 6.18, 31.62], [6.31, 5.09, 31.71], [2.83, 6.82, 31.61], [3.97, 4.58, 30.45]], "relaxed_positions_A": [[5.2, 10.31, 6.96], [5.49, 5.11, 7.62], [2.87, 4.45, 7.02], [1.49, 10.79, 7.44], [-0.21, 7.42, 7.41], [6.63, 2.62, 8.18], [2.98, 7.82, 8.48], [3.85, 2.19, 8.38], [1.36, 5.11, 10.08], [0.61, 10.7, 10.13], [4.84, 10.35, 10.37], [4.84, 5.62, 10.81], [2.99, 2.09, 11.08], [1.53, 8.45, 11.55], [6.5, 2.54, 11.79], [5.77, 8.08, 11.79], [3.18, 11.03, 13.47], [3.91, 5.48, 13.47], [1.12, 5.12, 13.71], [1.13, 0.39, 14.18], [4.84, 7.97, 14.46], [4.85, 3.24, 14.93], [1.33, 8.42, 15.16], [2.06, 2.88, 15.16], [-0.53, 5.82, 16.85], [0.2, 0.28, 16.85], [2.98, 11.0, 17.09], [2.98, 6.28, 17.56], [1.13, 2.76, 17.83], [-0.32, 9.13, 18.3], [4.64, 3.22, 18.54], [3.91, 8.77, 18.54], [2.79, 0.62, 20.23], [2.06, 6.16, 20.23], [-0.74, 5.8, 20.46], [6.3, 1.08, 20.93], [2.98, 8.65, 21.21], [2.99, 3.92, 21.68], [-0.53, 9.11, 21.91], [0.2, 3.56, 21.91], [4.64, 6.5, 23.6], [5.38, 0.96, 23.6], [2.59, 0.6, 23.84], [1.09, 6.94, 24.35], [6.36, 3.42, 24.59], [4.86, 9.77, 24.97], [2.9, 3.7, 25.23], [2.07, 9.44, 25.26], [1.44, 1.6, 27.78], [0.07, 6.99, 26.98], [4.32, 6.51, 27.07], [4.76, 1.73, 27.83], [1.17, 9.42, 27.93], [0.89, 5.03, 28.83], [4.67, 9.66, 28.29], [5.14, 4.31, 28.55], [2.46, 8.79, 49.03], [5.25, 7.33, 47.56], [3.21, 10.27, 48.02], [4.89, 9.26, 47.88], [-0.02, 8.21, 47.88], [2.39, 8.65, 46.49], [5.24, 7.31, 45.79], [2.44, 8.68, 44.67], [-1.08, 8.68, 44.42], [0.58, 7.85, 44.57], [4.23, 9.51, 44.57], [5.23, 7.3, 43.29], [2.41, 8.69, 42.6], [5.23, 7.3, 41.35], [3.11, 10.07, 41.35], [4.83, 9.23, 41.35], [-0.01, 8.15, 41.35], [2.41, 8.69, 40.1], [5.23, 7.3, 39.4], [2.41, 8.69, 38.15], [-1.11, 8.69, 38.15], [0.62, 7.84, 38.15], [4.21, 9.53, 38.15], [5.23, 7.3, 36.9], [2.41, 8.69, 36.2], [5.24, 7.32, 34.89], [3.1, 10.05, 35.08], [4.81, 9.24, 34.96], [0.01, 8.14, 34.95], [2.42, 8.7, 33.68], [5.2, 7.31, 33.03], [2.42, 8.72, 31.9], [-1.04, 8.85, 31.58], [0.67, 7.87, 31.62], [4.17, 9.58, 31.59], [5.3, 7.36, 30.51], [5.32, 0.47, 49.03], [-0.39, 10.11, 47.56], [6.06, 1.95, 48.02], [0.71, 0.94, 47.88], [1.37, 10.98, 47.88], [5.24, 0.33, 46.49], [-0.4, 10.09, 45.79], [5.3, 0.37, 44.67], [1.78, 0.37, 44.42], [1.98, 10.62, 44.57], [0.05, 1.19, 44.57], [-0.41, 10.07, 43.29], [5.26, 0.37, 42.6], [-0.41, 10.07, 41.35], [5.96, 1.76, 41.35], [0.65, 0.91, 41.35], [1.38, 10.92, 41.35], [5.27, 0.37, 40.1], [-0.41, 10.07, 39.4], [5.27, 0.37, 38.15], [1.75, 0.37, 38.15], [2.01, 10.61, 38.15], [0.03, 1.22, 38.15], [-0.41, 10.07, 36.9], [5.26, 0.37, 36.2], [-0.4, 10.1, 34.88], [5.98, 1.77, 35.09], [0.63, 0.92, 34.95], [1.4, 10.9, 34.95], [5.27, 0.37, 33.69], [-0.44, 10.05, 33.03], [5.25, 0.42, 31.93], [1.8, 0.52, 31.55], [2.04, 10.63, 31.62], [-0.01, 1.27, 31.63], [-0.42, 10.17, 30.53], [-0.32, 3.24, 49.03], [2.47, 1.79, 47.56], [0.42, 4.72, 48.02], [2.11, 3.71, 47.88], [4.23, 2.66, 47.88], [-0.4, 3.1, 46.49], [2.45, 1.77, 45.79], [-0.34, 3.14, 44.67], [3.17, 3.14, 44.42], [4.83, 2.3, 44.57], [1.44, 3.96, 44.57], [2.45, 1.76, 43.29], [-0.38, 3.14, 42.6], [2.45, 1.76, 41.35], [0.32, 4.53, 41.35], [2.04, 3.68, 41.35], [4.24, 2.6, 41.35], [-0.37, 3.14, 40.1], [2.44, 1.76, 39.4], [-0.38, 3.14, 38.15], [3.14, 3.14, 38.15], [4.86, 2.3, 38.15], [1.42, 3.99, 38.15], [2.45, 1.76, 36.9], [-0.38, 3.14, 36.2], [2.47, 1.78, 34.86], [0.35, 4.56, 35.02], [2.02, 3.69, 34.94], [4.26, 2.59, 34.94], [-0.38, 3.13, 33.73], [2.44, 1.72, 33.02], [-0.34, 3.17, 31.96], [3.21, 3.26, 31.54], [4.89, 2.32, 31.68], [1.41, 4.0, 31.74], [2.43, 1.85, 30.51], [1.07, 6.02, 49.03], [3.86, 4.56, 47.56], [1.82, 7.5, 48.02], [3.5, 6.49, 47.88], [5.62, 5.44, 47.88], [1.0, 5.87, 46.49], [3.84, 4.54, 45.79], [1.05, 5.91, 44.67], [4.56, 5.91, 44.42], [6.23, 5.08, 44.57], [2.84, 6.74, 44.57], [3.84, 4.53, 43.29], [1.02, 5.92, 42.6], [3.84, 4.53, 41.35], [1.71, 7.3, 41.35], [3.44, 6.45, 41.35], [5.63, 5.38, 41.35], [1.02, 5.91, 40.1], [3.84, 4.53, 39.4], [1.02, 5.91, 38.15], [4.54, 5.91, 38.15], [6.26, 5.07, 38.15], [2.81, 6.76, 38.15], [3.84, 4.53, 36.9], [1.02, 5.92, 36.2], [3.86, 4.54, 34.84], [1.7, 7.27, 35.0], [3.42, 6.48, 34.95], [5.65, 5.36, 34.93], [1.03, 5.94, 33.67], [3.8, 4.51, 33.01], [1.02, 5.96, 31.79], [4.63, 6.12, 31.59], [6.28, 5.07, 31.73], [2.8, 6.81, 31.59], [3.97, 4.56, 30.45]], "largest_force_eV_per_A": 0.037}, "notes_on_the_results": {"warnings": ["In r²SCAN's narrower gaps the two crystals' bands overlap, so charge that passes between them may make the offsets too small."]}, "run_times": ["structure search with the learned potential PET-MAD and D3 (200 atoms): 390 s on 16 vCPUs (AMD EPYC).", "r²SCAN+rVV10 potentials and edges of a bulk crystal in our DFT code, 2 runs (6 to 8 atoms): 4 to 8 s each on 16 vCPUs (AMD EPYC, Intel Xeon).", "HSE06 band edges of a bulk crystal in our DFT code, 2 runs (6 to 8 atoms): 6 to 12 s each on 16 vCPUs (AMD EPYC).", "r²SCAN+rVV10 relaxation of a slab in our DFT code, 3 runs (56 to 200 atoms): 64 to 837 s each on 16 vCPUs (Intel Xeon).", "r²SCAN+rVV10 single point of a slab in our DFT code, 3 runs (56 to 200 atoms): 59 to 275 s each on 16 vCPUs (Intel Xeon)."]}